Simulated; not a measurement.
{"property": "binding of a point defect to a dislocation", "host": "Mo", "host_structure": "bcc", "dislocation": "⟨100⟩ edge dislocation", "burgers_vector": "⟨100⟩, 3.13 Å long", "line": "⟨011⟩", "glide_plane": "{011}", "defect": "Ge in place of Mo", "series": ["Substitutes for Mo, and its vacancy, at the ⟨100⟩ edge dislocation in Mo, by defect", "Ge in place of Mo at the dislocations of Mo, by dislocation", "Substitutional Ge at the ⟨100⟩ edge dislocation in bcc elements, by host"], "definition": "The defect's energy in the perfect crystal less that at its best place found at the core, each over the same cell without it, so that a positive value means attraction. The defect is defined by the atoms added and removed, and may take any shape.", "cell": "A periodic cell of 588 atoms, 8.9 Å long along the line, has two straight dislocations of opposite sign. Each lies 20 Å from the nearest other, and the cell was strained to cancel its mean normal stresses across the line, which leaves shear stresses of up to 0.5 GPa. One dislocation takes the defect.", "method": "Plane-wave PAW DFT in our DFT code, at 0 K, with no vibrations or spin–orbit coupling. Every run has a cutoff of 330 eV (the middle of its fade, and below the program's default for many elements) and Gaussian smearing of 0.25 eV. PBEsol relaxed the structures, at its own lattice. The values in r²SCAN and RPBE are single points on those, scaled to each one's own volume. Each supercell's energy follows our DFT code's search for lower electronic states, magnetic ones included. The reference is a perfect supercell of 252 atoms with the same length along the line. Forces are under 0.02 eV/Å, with the atoms over 11 Å across the line from the defect held, on a 1×1×2 k-mesh that is shifted by a quarter step. Half-shifted meshes of 2×2×7 and 3×3×7 in the two cells, run from the same moments with no new search, change PBEsol's binding by +0.02 eV, which is added to each method's value. They also decide between places within 0.08 eV.", "search": "At the core the learned potential PET-MAD made 47 relaxations, from unlike sites and from random leaps. DFT relaxed 4 structures: the lowest of those and some sites picked for their strain or bonding. The perfect crystal was searched likewise, with 1 in DFT.", "known_errors": "This kind of calculation narrowly missed its check against measurements. r²SCAN gave 9 of 13 bindings within a factor of 1.5 (median error 18%), while H in Al, N in Fe, O in Ta and Ag in Al were 36 to 70% too weak. Differences between like cases had 13 of 16 signs right, but a median error of 53%, where 50% was allowed. That covers only the hosts Al, Fe, Ni, Cu, Ag, Ta and W. In a test with embedded-atom potentials, this cell bound a vacancy 3% more strongly in W and 0% more strongly in Fe than a cell over twice as wide. In 5 DFT repeats, a line at least half as long again changed the binding by 0.015 eV (3%) on average. In 11 random cases, a search twice as wide and from another seed changed none by over 0.03 eV (3%). On nine bindings in Al, Cu, Mo and W, eight of them in smaller cells, r²SCAN in VASP differed by 0.012 eV (2%) on average, and by at most 0.035 eV (9%). On 27 in Al, Nb and Ta it differed by 0.029 eV (4%) on average, and most for Fe, whose moments differed too: by 0.12 eV (14%) in Ta, and by 0.23 eV in Nb, where our DFT code found no binding. In 58 tests of r²SCAN, PBEsol and RPBE on small cells, these settings gave forces within 0.5% of those at 600 eV with the default cores.", "binding_energy_eV": {"PBEsol": 1.51, "r²SCAN": 1.62, "RPBE": 1.45}, "agreement": "All find attraction. They span 0.17 eV, or 11% of their mean size.", "by_place": {"about": "PBEsol's binding at each unlike place that it relaxed, on the relaxations' mesh, plus the finer meshes' change of the best place's binding. So the other rows can be 0.1 eV off.", "columns": ["x from the core's middle (Å)", "y", "the clean site's volume (% over the crystal's)", "nearest atoms", "binding (eV)"], "rows": [[0.8, -1.4, -6.2, "11 Mo at 2.52–3.08 Å", 1.51], [-0.7, -1.2, 1.6, "11 Mo at 2.58–3.20 Å", 1.33], [0.8, 1.3, 23.7, "6 Mo at 2.52–3.12 Å", 0.57], [3.9, -14.6, -0.3, "14 Mo at 2.72–3.13 Å", 0.01, "between the dislocations"]]}, "structures_in_PBEsol": {"about": "Of the main states. Atoms are given in Å from the guest, with z along the line, and at the core y normal to {011}. The crystal's nearest neighbours are 2.71 Å apart. A Löwdin charge depends on its basis, and suits only a comparison of the two places.", "clean_core": {"atoms_unlike_the_crystal's_by_common_neighbour_analysis_in_4.43_ang_of_line": {"other": 12}}, "at_the_core": {"ang_from_the_core's_middle": 1.6, "side": "the extra half-plane's (compressed)", "clean_site's_Voronoi_volume_percent_over_the_crystal's": -6.2, "nearest_atoms": "11 Mo at 2.52–3.08 Å", "ang_off_its_site": 0.02, "host_atoms_that_moved_over_0.3_bonds": 0, "Lowdin_charge_e": -0.48, "moment_added_to_the_cell_muB": 0.0, "atoms": ["Ge 0.00 0.00 0.00", "Mo 0.63 2.44 0.00", "Mo -1.47 -2.10 0.00", "Mo -1.34 0.24 2.20", "Mo -1.34 0.23 -2.21", "Mo 1.52 -2.12 0.00", "Mo 1.36 0.15 -2.22", "Mo 1.36 0.15 2.22", "Mo -2.67 0.41 0.00", "Mo 2.73 0.30 0.00", "Mo 0.02 -2.14 -2.21", "Mo 0.02 -2.14 2.21"]}, "in_the_perfect_crystal": {"nearest_atoms": "14 Mo at 2.73–3.11 Å", "ang_off_its_site": 0.0, "host_atoms_that_moved_over_0.3_bonds": 0, "Lowdin_charge_e": -0.47, "moment_added_to_the_cell_muB": 0.0, "atoms": ["Ge 0.00 0.00 0.00", "Mo 1.58 0.00 2.23", "Mo -1.58 0.00 -2.23", "Mo -1.58 -2.23 0.00", "Mo 1.58 2.23 0.00", "Mo 1.58 0.00 -2.23", "Mo -1.58 0.00 2.23", "Mo 1.58 -2.24 0.00", "Mo -1.58 2.24 0.00", "Mo 0.00 -2.19 -2.19", "Mo 0.00 2.20 2.19", "Mo 0.00 -2.20 2.20", "Mo 0.00 2.20 -2.20", "Mo -3.11 0.00 0.00", "Mo 3.11 0.00 0.00"]}}, "run_times": ["PBEsol relaxation of the host alone in the dipole's cell, with a search for lower electronic states, in our DFT code (588 atoms): 166 s on one H200.", "a search of a defect's sites and shapes, with the learned potential PET-MAD, 2 runs (252 to 588 atoms): 357 to 515 s each on 16 vCPUs (Intel Xeon).", "PBEsol relaxation of the defect in the dipole's cell, with a search for lower electronic states, in our DFT code, 4 runs (588 atoms): 155 to 178 s each on one H100.", "PBEsol single point of the host alone in the dipole's cell, on a finer mesh, in our DFT code (588 atoms): 70 s on one H200.", "PBEsol single point of the defect in the dipole's cell, on a finer mesh, in our DFT code (588 atoms): 89 s on one H100.", "r²SCAN single point of the defect in the dipole's cell, with a search for lower electronic states, in our DFT code (588 atoms): 256 s on one H100.", "r²SCAN single point of the host alone in the dipole's cell, with a search for lower electronic states, in our DFT code (588 atoms): 254 s on one H200.", "RPBE single point of the defect in the dipole's cell, with a search for lower electronic states, in our DFT code (588 atoms): 138 s on one H100.", "RPBE single point of the host alone in the dipole's cell, with a search for lower electronic states, in our DFT code (588 atoms): 136 s on one H200.", "PBEsol relaxation of the host alone in the perfect supercell, with a search for lower electronic states, in our DFT code (252 atoms): 1,207 s on 16 vCPUs (AMD EPYC).", "PBEsol relaxation of the defect in the perfect supercell, with a search for lower electronic states, in our DFT code (252 atoms): 35 s on one H100.", "PBEsol single point of the host alone in the perfect supercell, on a finer mesh, in our DFT code (252 atoms): 23 s on one H200.", "PBEsol single point of the defect in the perfect supercell, on a finer mesh, in our DFT code (252 atoms): 28 s on one H100.", "r²SCAN single point of the defect in the perfect supercell, with a search for lower electronic states, in our DFT code (252 atoms): 54 s on one H100.", "r²SCAN single point of the host alone in the perfect supercell, with a search for lower electronic states, in our DFT code (252 atoms): 2,073 s on 16 vCPUs (AMD EPYC).", "RPBE single point of the defect in the perfect supercell, with a search for lower electronic states, in our DFT code (252 atoms): 31 s on one H100.", "RPBE single point of the host alone in the perfect supercell, with a search for lower electronic states, in our DFT code (252 atoms): 1,298 s on 16 vCPUs (AMD EPYC)."]}